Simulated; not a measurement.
{"property": "energy of slip along a plane", "host": "ZnSe", "host_structure": "zinc-blende", "slip": "slip by 1/6[1 1 -2] on (1 1 1), in the glide set", "condition": "2×10²⁰ free electrons per cm³", "series": ["The slip by 1/6[1 1 -2] on (1 1 1), in the glide set in zinc-blende ZnSe, by free carriers"], "definition": "It's the generalised stacking-fault energy: the excess over the perfect crystal, for each unit of area, as the crystal above a plane slips on that below. Its highest value is the unstable fault energy, and isn't a dislocation's Peierls barrier. On the straight path the atoms and the cell relax only along the normal. No atom relaxes along the vector, and the plane keeps its smallest cell, so a lower route may exist. The carriers have a uniform background of opposite charge in place of dopants, in the neutral crystal's lattice. The smearing weakens their binding, and a deep level can draw only on the carriers of this short cell.", "method": "r²SCAN, with plane waves and PAW, in a leaning periodic cell of 14 atoms with no vacuum, and one slip plane in its 23 Å. The learned potential PET-MAD mapped 99 shifts, up to 0.8 Å to either side of the straight path, in the unstrained neutral crystal. It found no route over 4% lower, and r²SCAN's top fell by under 2% when it was shaken and freed sideways. The plane waves faded out smoothly about a cutoff of 450 eV, with Gaussian smearing of 0.1 eV, and energies are taken to zero width. It was relaxed on 9×9×1 (generalised) k-points, and its energy is on 20×20×2 (generalised). The DFT code's search for lower electronic states ran on each final structure, and included magnetic ones. HSE06, PBEsol and LDA repeated the highest points and the end as single points on r²SCAN's structures, at 300, 300 and 300 eV. The structures were scaled by 0.994 for PBEsol and 0.983 for LDA, which brings the pure host to that functional's own volume. HSE06 took the coarser mesh, and its energies add r²SCAN's change from that to the finer one. There is no spin–orbit coupling, and no vibration or temperature. Neighbours are listed out to 2.99 Å, or to 1.22 times the nearest one's distance if that is more.", "known_errors": "The energy of slip hasn't been checked against measurements. Cells half as long again moved six curves' tops by 0.3% on average. A search on a wider grid, with about four times the points, found no lower unbroken path for any of 20 curves drawn at random. The effect of strain or of carriers hasn't been checked against measurements.", "geometry_r2SCAN": {"vector_in_the_printed_cells_ang": [2.003, 1.157, 0.0], "its_length_ang": 2.313, "gap_between_the_atomic_planes_ang": 0.818}, "straight_path": {"highest_energy_mJ_per_m2": {"r2SCAN": 711, "HSE06": 706, "PBEsol": 748, "LDA": 818}, "agreement": "The methods agree on the sign. They span 112, or 15% of their mean size.", "its_share_of_the_vector": 0.5, "steepest_slope_r2SCAN_GPa": 10.28, "curve_r2SCAN": {"share_of_the_vector": [0.1, 0.2, 0.3, 0.4, 0.5, 0.6, 0.7, 0.8, 0.9, 1.0], "energy_mJ_per_m2": [127, 358, 554, 672, 711, 675, 561, 370, 144, 20.9], "restoring_stress_GPa": [9.24, 9.81, 6.86, 3.38, 0.06, -3.24, -6.67, -9.57, -9.0, 0.0], "expansion_along_the_normal_ang": [0.04, 0.13, 0.2, 0.25, 0.27, 0.25, 0.21, 0.14, 0.07, 0.02], "shortest_distance_across_the_plane_ang": ["Se–Zn 2.37", "Se–Zn 2.34", "Se–Zn 2.32", "Se–Zn 2.31", "Se–Zn 2.31", "Se–Zn 2.31", "Se–Zn 2.32", "Se–Zn 2.34", "Se–Zn 2.38", "Se–Zn 2.46"]}, "at_the_highest_point_r2SCAN": {"on_the_coarser_mesh_mJ_per_m2": 713, "nearest_inequivalent_atoms": [{"element": "Se", "height_ang": -3.83, "neighbours_ang": "1 Zn at 2.442, 3 Zn at 2.455", "bader_charge_e": -0.83}, {"element": "Zn", "height_ang": -3.0, "neighbours_ang": "1 Se at 2.430, 3 Se at 2.455", "bader_charge_e": 0.85}, {"element": "Se", "height_ang": -0.57, "neighbours_ang": "2 Zn at 2.309, 1 Zn at 2.430", "bader_charge_e": -0.86}, {"element": "Zn", "height_ang": 0.57, "neighbours_ang": "2 Se at 2.309, 1 Se at 2.413", "bader_charge_e": 0.82}, {"element": "Se", "height_ang": 2.99, "neighbours_ang": "1 Zn at 2.413, 3 Zn at 2.456", "bader_charge_e": -0.84}, {"element": "Zn", "height_ang": 3.81, "neighbours_ang": "1 Se at 2.444, 3 Se at 2.456", "bader_charge_e": 0.83}], "cell_ang": [[4.007, 0.0, 0.0], [2.003, 3.47, 0.0], [-1.002, 1.735, 23.17]], "atoms_ang": ["Zn 2.003 1.157 0.348", "Se 2.003 1.157 2.791", "Zn 4.007 2.313 3.620", "Se 4.007 2.313 6.062", "Zn 2.003 3.470 6.884", "Se 2.003 3.470 9.315", "Zn 3.005 1.735 10.463", "Se 3.005 1.735 12.877", "Zn 1.002 2.892 13.702", "Se 1.002 2.892 16.146", "Zn 3.005 4.048 16.974", "Se 3.005 4.048 19.418", "Zn 3.005 1.735 20.246", "Se 3.005 1.735 22.690"]}}, "energy_at_the_straight_path's_end_mJ_per_m2": {"r2SCAN": 20.9, "HSE06": 15.0, "PBEsol": 21.5, "LDA": 25.0}, "perfect_crystal_r2SCAN": {"space_group": "F-43m (216)", "unstrained_cell_to_which_the_indices_refer": {"a_ang": 5.667, "b_ang": 5.667, "c_ang": 5.667, "alpha": 90.0, "beta": 90.0, "gamma": 90.0}, "bulk_modulus_at_fixed_shape_and_sites_GPa": 65, "unstrained_gap_eV": 1.88, "atoms": [{"element": "Zn", "neighbours_ang": "4 Se at 2.454", "bader_charge_e": 0.83}, {"element": "Se", "neighbours_ang": "4 Zn at 2.454", "bader_charge_e": -0.84}]}, "run_times": ["r²SCAN relaxation of the perfect crystal, in the DFT code (2 atoms): 9 s on 8 vCPUs (AMD EPYC).", "a search of paths of slip on the learned potential PET-MAD (8 atoms): 20 s on 16 vCPUs (AMD EPYC).", "r²SCAN single points of the perfect crystal, in the DFT code (14 atoms): 314 s on 8 vCPUs (Intel Xeon).", "r²SCAN relaxations and single points along a slip, in the DFT code, 2 runs (14 atoms): 333 to 2,186 s each on 16 vCPUs (Intel Xeon 6975P-C, Intel Xeon Platinum 8488C).", "HSE06 single points on r²SCAN's structures, in the DFT code (14 atoms): 678 s on 16 vCPUs (Intel Xeon Platinum 8259CL).", "PBEsol search for the perfect crystal's volume, in the DFT code (2 atoms): 4 s on 8 vCPUs (AMD EPYC).", "PBEsol single points on r²SCAN's structures, in the DFT code (14 atoms): 163 s on 16 vCPUs (Intel Xeon 6975P-C).", "LDA search for the perfect crystal's volume, in the DFT code (2 atoms): 4 s on 8 vCPUs (AMD EPYC).", "LDA single points on r²SCAN's structures, in the DFT code (14 atoms): 148 s on 16 vCPUs (Intel Xeon 6975P-C)."]}